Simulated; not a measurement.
{"subject": "Diffusion of As in place of Si, with one Si vacancy, along the (114)[1-10] symmetric tilt boundary of MoSi2 (C11b)", "series": ["Vacancies, alone or with a guest, diffusing along the (114)[1-10] symmetric tilt boundary of MoSi2 (C11b), in which the moving element changes", "Diffusion of As in place of Si, with one Si vacancy, along grain boundaries of MoSi2 (C11b), in which the boundary changes"], "method": "Plane-wave PAW r²SCAN, at a cutoff of 450 eV, with no spin–orbit coupling, zero-point energy, tunnelling or entropy. The periodic cell has 144 sites and one defect, 9.1 Å from its images. Its size is fixed, as are the atoms at its second boundary, 12.0 Å away. The perfect crystal's cell has 81 sites, and meshes that are about as dense. The perfect crystal's lowest form was also relaxed in r²SCAN in a cell of 432 sites. That changes its lowest energy by -0.36 eV in r²SCAN, -0.28 eV in PBEsol and -0.29 eV in RPBE, and the segregation energies count from there. The perfect crystal's barriers are still the smaller cell's. A learned potential proposed the defect's forms and the hops between them, some of several atoms at once, within about 4.5 Å of the boundary. An optimiser of ours then relaxed on r²SCAN's forces the forms that might be lowest, and the forms and saddles of the lowest routes, aiming at 0.03 eV/Å, on 4 k-points and with a Gaussian smearing of 0.25 eV. Those runs had no spin. It passed by those of the host's hops that the potential, corrected by the case's DFT results, put about 0.3 eV or more under their route's top. Hops in which atoms pass from site to site in a ring round the cell, or that take an antisite about half its width from the rest of the defect, were left out. Each relaxed hop was traced from end to end, in steps that move no atom by more than about 1 Å, so a short one may have no points but its ends and its top. No frequencies were calculated. Each energy is a single point on 29 k-points, with a search for lower electronic states, extrapolated from a smearing of 0.15 eV. There the program solves a few k-points and interpolates to the rest, and the search's trials take a coarser mesh. The other methods are such single points on r²SCAN's deciding structures, on 29 k-points, scaled to their own volume of MoSi2: PBEsol (300 eV, lengths × 0.9978) and RPBE (300 eV, lengths × 1.0101). Lengths, charges and moments are r²SCAN's. A route is a chain of hops that carries As on without end, at least partly along the named direction, and its migration barrier is its highest point over that defect's lowest form. A guest and its vacancy or extra atom travel together, within about half the cell's width, so routes on which they part are left out. Of the host's atoms only Si was sent from site to site, so forms and routes with antisites weren't sought, though any that turned up count. They could raise or lower the barrier. Each migration barrier counts from the lowest state in its own cell, so where the boundary binds the mover it can have a higher one than the crystal and still carry more.", "known_errors": "In random cases without a gap, a second search, twice as hard and on another potential, changed the easiest direction's value by 0.03 eV on average (2% of the mean value), and by over 0.1 eV in 4 of 32, and the other direction's by 0.02 eV on average (1% of the mean value), and by over 0.1 eV in 3 of 32. In tests, mostly of metals' grain boundaries, a new search in a cell of about twice the area changed the easiest direction's value by 0.15 eV on average (8% of the mean value), and by over 0.1 eV in 7 of 12, and the other direction's by 0.13 eV on average (6% of the mean value), and by over 0.1 eV in 3 of 11. One ordered boundary or interface at 0 K isn't a real one, which is more disordered and has many routes. In MoSi2 and WSi2 a defect's energy can converge slowly with the cell's size. So a weak binding's sign may differ at a lower coverage. ", "lab_check": "Too few measurements could be compared to pass or fail our migration barriers in conducting compounds. The mean error of r²SCAN was 1.56 eV for 3 loosely measured activation energies of guests in films of TiN (205% of their size, with all of ours too high). Such measurements disagree widely, and a film may have open gaps between its grains.", "clean_boundary": {"method": "r²SCAN", "crystal": "C11b", "disorientation_deg": 81.73, "energy_J_m2": 1.927, "excess_volume_A": 0.18, "work_of_separation_J_m2": 3.55, "roomiest_hole_radius_A": 2.0, "roomiest_hole_radius_in_the_bulk_A": 1.73, "repeat_in_coincidence_cells": 1, "found_by": "A search of 1,201 trials on interatomic potentials, ranked by the learned PET-MAD, varied the grains' slide, the boundary's number of atoms and its repeat, at the crystal's composition. r²SCAN relaxed the lowest candidates, and this is the lowest of those that ended soundly, or the simplest that ties with it."}, "in_the_perfect_crystal": [{"defect": "As in place of Si, with one Si vacancy", "searched": {"PET-MAD": {"starts": 42, "forms": 11, "paths": 16}, "r²SCAN": {"forms": 3, "paths": 2}}, "forms": [{"form": "A", "As": {"neighbours_A": {"Mo": [2.57, 2.57, 2.57, 2.57, 2.78], "Si": [2.75, 2.75, 2.75, 2.75, 3.22, 3.22, 3.22, 3.22]}, "next_atom_beyond_those_A": 3.96, "Voronoi_volume_A3": 15.5, "from_the_nearest_Si_site_A": 0.18, "Bader_charge_e": -0.56}, "emptiest_Si_site_before_it_was_emptied": {"neighbours_A": {"Si": [2.58, 2.63, 2.63, 2.63, 2.63, 3.2, 3.2, 3.2, 3.2], "Mo": [2.6, 2.6, 2.6, 2.6, 2.62]}, "next_atom_beyond_those_A": 4.11, "Voronoi_volume_A3": 13.4}, "nearest_atom_to_that_site_now_A": 2.4, "As_to_that_A": 2.4, "over_the_lowest_form_eV": {"r²SCAN": 0.0}}, {"form": "B", "As": {"neighbours_A": {"Mo": [2.54, 2.61, 2.64, 2.64, 2.76], "Si": [2.63, 2.63, 2.69, 2.78, 3.04, 3.04, 3.32, 3.32]}, "next_atom_beyond_those_A": 4.07, "Voronoi_volume_A3": 15.3, "from_the_nearest_Si_site_A": 0.17, "Bader_charge_e": -0.5}, "emptiest_Si_site_before_it_was_emptied": {"neighbours_A": {"Si": [2.58, 2.63, 2.63, 2.63, 2.63, 3.2, 3.2, 3.2, 3.2], "Mo": [2.6, 2.6, 2.6, 2.6, 2.62]}, "next_atom_beyond_those_A": 4.11, "Voronoi_volume_A3": 13.4}, "nearest_atom_to_that_site_now_A": 2.45, "As_to_that_A": 2.46, "over_the_lowest_form_eV": {"r²SCAN": 0.18}}, {"form": "C", "As": {"neighbours_A": {"Mo": [2.58, 2.58, 2.63, 2.63, 2.64], "Si": [2.63, 2.64, 2.64, 2.71, 2.71, 3.21, 3.21, 3.33]}, "next_atom_beyond_those_A": 3.99, "Voronoi_volume_A3": 14.0, "from_the_nearest_Si_site_A": 0.06, "Bader_charge_e": -0.58}, "emptiest_Si_site_before_it_was_emptied": {"neighbours_A": {"Si": [2.58, 2.63, 2.63, 2.63, 2.63, 3.2, 3.2, 3.2, 3.2], "Mo": [2.6, 2.6, 2.6, 2.6, 2.62]}, "next_atom_beyond_those_A": 4.11, "Voronoi_volume_A3": 13.4}, "nearest_atom_to_that_site_now_A": 2.46, "As_to_that_A": 3.14, "over_the_lowest_form_eV": {"r²SCAN": 0.35}}], "main_hops": [{"hop": 1, "between_forms": ["B", "B"], "atoms_that_move_A": [["As", 2.3]], "As_at_the_top": {"neighbours_A": {"Mo": [2.4, 2.4], "Si": [2.45, 2.46]}, "next_atom_beyond_those_A": 2.91, "Voronoi_volume_A3": 16.9, "Bader_charge_e": -0.49}, "top_over_its_two_ends_eV": {"r²SCAN": [0.63, 0.63]}, "top_over_the_lowest_form_eV": {"r²SCAN": 0.81}}, {"hop": 2, "between_forms": ["B", "C"], "atoms_that_move_A": [["Si", 2.43]], "Si_at_the_top": {"neighbours_A": {"Mo": [2.37, 2.4], "Si": [2.38, 2.4]}, "next_atom_beyond_those_A": 2.85, "Voronoi_volume_A3": 16.5, "Bader_charge_e": 0.03}, "top_over_its_two_ends_eV": {"r²SCAN": [0.73, 0.56]}, "top_over_the_lowest_form_eV": {"r²SCAN": 0.91}}], "lowest_route_in_any_direction": {"hops_in_a_repeat": 10, "repeat_A": 4.53, "highest_hop": 2, "migration_barrier_eV": {"r²SCAN": 0.91, "PBEsol": 0.91, "RPBE": 0.83}}}], "at_the_boundary": [{"defect": "As in place of Si, with one Si vacancy", "searched": {"PET-MAD": {"starts": 292, "forms": 282, "paths": 501}, "r²SCAN": {"forms": 56, "paths": 28, "further_tops_looked_at": 8}}, "forms": [{"form": "A", "As": {"height_A": 0.2, "neighbours_A": {"Mo": [2.61, 2.66, 2.68, 2.78, 2.95], "Si": [2.77, 2.84, 2.94]}, "next_atom_beyond_those_A": 3.25, "Voronoi_volume_A3": 17.8, "from_the_nearest_Si_site_A": 0.99, "Bader_charge_e": -0.49}, "emptiest_Si_site_before_it_was_emptied": {"height_A": 0.24, "neighbours_A": {"Si": [2.28, 2.34, 2.5, 2.51, 2.7], "Mo": [2.46, 2.52, 2.66]}, "next_atom_beyond_those_A": 2.99, "Voronoi_volume_A3": 13.2}, "nearest_atom_to_that_site_now_A": 1.6, "As_to_that_A": 1.6, "over_the_lowest_form_eV": {"r²SCAN": 0.0}}, {"form": "B", "As": {"height_A": 0.69, "neighbours_A": {"Mo": [2.58, 2.65, 2.78, 2.87, 2.96, 3.08], "Si": [2.78, 2.85, 3.06, 3.13, 3.24, 3.26]}, "next_atom_beyond_those_A": 3.46, "Voronoi_volume_A3": 17.8, "from_the_nearest_Si_site_A": 0.48, "Bader_charge_e": -0.5}, "emptiest_Si_site_before_it_was_emptied": {"height_A": 0.24, "neighbours_A": {"Si": [2.28, 2.34, 2.5, 2.51, 2.7], "Mo": [2.46, 2.52, 2.66]}, "next_atom_beyond_those_A": 2.99, "Voronoi_volume_A3": 13.2}, "nearest_atom_to_that_site_now_A": 1.85, "As_to_that_A": 1.85, "over_the_lowest_form_eV": {"r²SCAN": 0.07}}, {"form": "C", "As": {"height_A": 2.94, "neighbours_A": {"Mo": [2.58, 2.6, 2.61, 2.61, 2.69], "Si": [2.7, 2.71, 2.73, 2.78, 2.81, 3.11, 3.18, 3.19, 3.22]}, "next_atom_beyond_those_A": 4.04, "Voronoi_volume_A3": 14.3, "from_the_nearest_Si_site_A": 0.12, "Bader_charge_e": -0.56}, "emptiest_Si_site_before_it_was_emptied": {"height_A": 0.24, "neighbours_A": {"Si": [2.28, 2.34, 2.5, 2.51, 2.7], "Mo": [2.46, 2.52, 2.66]}, "next_atom_beyond_those_A": 2.99, "Voronoi_volume_A3": 13.2}, "nearest_atom_to_that_site_now_A": 1.91, "As_to_that_A": 4.36, "over_the_lowest_form_eV": {"r²SCAN": 0.77}}, {"form": "D", "As": {"height_A": 0.71, "neighbours_A": {"Si": [2.34, 2.39, 2.57, 2.58], "Mo": [2.46, 2.57, 2.58]}, "next_atom_beyond_those_A": 2.88, "Voronoi_volume_A3": 14.2, "from_the_nearest_Si_site_A": 1.56, "Bader_charge_e": -0.89}, "emptiest_Si_site_before_it_was_emptied": {"height_A": 0.24, "neighbours_A": {"Si": [2.28, 2.34, 2.5, 2.51, 2.7], "Mo": [2.46, 2.52, 2.66]}, "next_atom_beyond_those_A": 2.99, "Voronoi_volume_A3": 13.2}, "nearest_atom_to_that_site_now_A": 1.61, "As_to_that_A": 1.61, "host_atoms_well_off_their_sites": 1, "over_the_lowest_form_eV": {"r²SCAN": 1.07}}, {"form": "E", "As": {"height_A": 0.22, "neighbours_A": {"Si": [2.33, 2.41, 2.57, 2.59, 2.8], "Mo": [2.44, 2.57, 2.65]}, "next_atom_beyond_those_A": 3.1, "Voronoi_volume_A3": 14.0, "from_the_nearest_Si_site_A": 0.05, "Bader_charge_e": -0.87}, "emptiest_Si_site_before_it_was_emptied": {"height_A": 0.24, "neighbours_A": {"Si": [2.28, 2.34, 2.5, 2.51, 2.7], "Mo": [2.46, 2.52, 2.66]}, "next_atom_beyond_those_A": 2.99, "Voronoi_volume_A3": 13.2}, "nearest_atom_to_that_site_now_A": 1.96, "As_to_that_A": 4.51, "over_the_lowest_form_eV": {"r²SCAN": 1.12}}, {"form": "F", "As": {"height_A": 0.21, "neighbours_A": {"Si": [2.4, 2.4, 2.79, 2.88, 2.91], "Mo": [2.44, 2.55, 2.68]}, "next_atom_beyond_those_A": 3.09, "Voronoi_volume_A3": 15.2, "from_the_nearest_Si_site_A": 0.48, "Bader_charge_e": -0.75}, "emptiest_Si_site_before_it_was_emptied": {"height_A": 1.69, "neighbours_A": {"Si": [2.34, 2.44, 2.52, 2.68, 2.86], "Mo": [2.53, 2.54, 2.61, 2.64, 2.71]}, "next_atom_beyond_those_A": 3.18, "Voronoi_volume_A3": 13.1}, "nearest_atom_to_that_site_now_A": 1.27, "As_to_that_A": 1.98, "host_atoms_well_off_their_sites": 2, "over_the_lowest_form_eV": {"r²SCAN": 1.2}}, {"form": "G", "As": {"height_A": 0.15, "neighbours_A": {"Si": [2.34, 2.34, 2.66, 2.91], "Mo": [2.49, 2.62, 2.68]}, "next_atom_beyond_those_A": 3.08, "Voronoi_volume_A3": 15.6, "from_the_nearest_Si_site_A": 0.47, "Bader_charge_e": -0.81}, "emptiest_Si_site_before_it_was_emptied": {"height_A": 0.73, "neighbours_A": {"Si": [2.39, 2.44, 2.5, 2.51, 2.86, 2.94], "Mo": [2.47, 2.6, 2.6, 2.69]}, "next_atom_beyond_those_A": 3.25, "Voronoi_volume_A3": 13.4}, "nearest_atom_to_that_site_now_A": 1.77, "As_to_that_A": 2.16, "host_atoms_well_off_their_sites": 1, "over_the_lowest_form_eV": {"r²SCAN": 1.88}}, {"form": "H", "As": {"height_A": 2.58, "neighbours_A": {"Mo": [2.55, 2.63, 2.65, 2.67, 2.75], "Si": [2.59, 2.6, 2.69, 2.7]}, "next_atom_beyond_those_A": 3.07, "Voronoi_volume_A3": 15.3, "from_the_nearest_Si_site_A": 0.17, "Bader_charge_e": -0.52}, "emptiest_Si_site_before_it_was_emptied": {"height_A": 3.01, "neighbours_A": {"Mo": [2.57, 2.6, 2.61, 2.63, 2.68], "Si": [2.57, 2.63, 2.63, 2.63, 2.64, 3.11, 3.15, 3.18, 3.2]}, "next_atom_beyond_those_A": 4.08, "Voronoi_volume_A3": 13.4}, "nearest_atom_to_that_site_now_A": 2.26, "As_to_that_A": 2.46, "over_the_lowest_form_eV": {"r²SCAN": 2.63}}, {"form": "I", "As": {"height_A": 2.56, "neighbours_A": {"Mo": [2.56, 2.59, 2.64, 2.65, 2.7], "Si": [2.61, 2.64, 2.67, 2.68, 2.69]}, "next_atom_beyond_those_A": 3.17, "Voronoi_volume_A3": 14.0, "from_the_nearest_Si_site_A": 0.04, "Bader_charge_e": -0.6}, "emptiest_Si_site_before_it_was_emptied": {"height_A": 4.05, "neighbours_A": {"Si": [2.54, 2.58, 2.59, 2.63, 2.64, 3.18, 3.18, 3.19, 3.24], "Mo": [2.56, 2.6, 2.6, 2.61, 2.63]}, "next_atom_beyond_those_A": 4.1, "Voronoi_volume_A3": 13.2}, "nearest_atom_to_that_site_now_A": 2.25, "As_to_that_A": 3.16, "over_the_lowest_form_eV": {"r²SCAN": 2.78}}], "main_hops": [{"hop": 1, "between_forms": ["E", "D"], "atoms_that_move_A": [["As", 1.59], ["Si", 1.0]], "As_at_the_top": {"height_A": 0.49, "neighbours_A": {"Si": [2.38, 2.42], "Mo": [2.4, 2.41, 2.49]}, "next_atom_beyond_those_A": 2.75, "Voronoi_volume_A3": 14.1, "Bader_charge_e": -0.68}, "top_over_its_two_ends_eV": {"r²SCAN": [0.28, 0.32]}, "top_over_the_lowest_form_eV": {"r²SCAN": 1.4}}, {"hop": 2, "between_forms": ["G", "F"], "atoms_that_move_A": [["Si", 1.87], ["Si", 1.02]], "Si_at_the_top": {"height_A": 1.29, "neighbours_A": {"Si": [2.23, 2.5], "As": [2.33], "Mo": [2.4, 2.41, 2.42]}, "next_atom_beyond_those_A": 2.83, "Voronoi_volume_A3": 13.7, "Bader_charge_e": -0.03}, "top_over_its_two_ends_eV": {"r²SCAN": [0.38, 1.05]}, "top_over_the_lowest_form_eV": {"r²SCAN": 2.26}}, {"hop": 3, "between_forms": ["one that isn't listed", "one that isn't listed"], "atoms_that_move_A": [["Si", 1.58], ["Si", 1.41]], "Si_at_the_top": {"height_A": 0.78, "neighbours_A": {"Si": [2.19, 2.35, 2.48, 2.71], "As": [2.3], "Mo": [2.52, 2.57]}, "next_atom_beyond_those_A": 2.95, "Voronoi_volume_A3": 13.5}, "top_over_the_lowest_form_eV": {"r²SCAN": 3.1}}, {"hop": 4, "between_forms": ["H", "C"], "atoms_that_move_A": [["As", 2.51], ["Si", 2.46]], "As_at_the_top": {"height_A": 2.75, "neighbours_A": {"Mo": [2.38, 2.47, 2.81], "Si": [2.46, 2.55, 2.78, 2.93, 2.96]}, "next_atom_beyond_those_A": 3.14, "Voronoi_volume_A3": 16.4, "Bader_charge_e": -0.41}, "top_over_its_two_ends_eV": {"r²SCAN": [0.6, 2.47]}, "top_over_the_lowest_form_eV": {"r²SCAN": 3.23}}, {"hop": 5, "between_forms": ["H", "I"], "atoms_that_move_A": [["Si", 2.45]], "Si_at_the_top": {"height_A": 3.87, "neighbours_A": {"Si": [2.34, 2.41], "Mo": [2.38, 2.4]}, "next_atom_beyond_those_A": 2.72, "Voronoi_volume_A3": 16.0, "Bader_charge_e": 0.03}, "top_over_its_two_ends_eV": {"r²SCAN": [0.61, 0.45]}, "top_over_the_lowest_form_eV": {"r²SCAN": 3.24}}], "lowest_route_along_[1-10]": {"hops_in_a_repeat": 10, "repeat_A": {"[1-10]": 4.53, "[22-1]": 0.0}, "highest_hop": 2, "migration_barrier_eV": {"r²SCAN": 2.26, "PBEsol": 2.31, "RPBE": 2.17}}, "lowest_route_along_[22-1]": {"hops_in_a_repeat": 22, "repeat_A": {"[1-10]": 2.26, "[22-1]": 5.98}, "highest_hop": 5, "migration_barrier_eV": {"r²SCAN": 3.24, "PBEsol": 3.3, "RPBE": 3.08}}}], "result": {"in the perfect crystal": {"migration_barrier_eV": {"r²SCAN": 0.91, "PBEsol": 0.91, "RPBE": 0.83}}, "along [1-10]": {"migration_barrier_eV": {"r²SCAN": 2.26, "PBEsol": 2.31, "RPBE": 2.17}}, "along [22-1]": {"migration_barrier_eV": {"r²SCAN": 3.24, "PBEsol": 3.3, "RPBE": 3.08}}, "segregation_energy_eV_negative_if_bound": {"r²SCAN": -2.36, "PBEsol": -2.47, "RPBE": -2.29}, "easiest_top_over_the_lowest_state_in_the_perfect_crystal_eV": {"r²SCAN": -0.11, "PBEsol": -0.16, "RPBE": -0.12}, "easiest_direction_less_the_perfect_crystal_eV": {"r²SCAN": 1.35, "PBEsol": 1.4, "RPBE": 1.34}, "agreement": "The methods agree on the sign. In r²SCAN, PBEsol and RPBE the migration barrier is higher along the boundary. They span 0.06 eV, or 4% of the largest.", "with_the_segregation_energy_counted": {"about": "That difference plus the segregation energy is the change in the activation energy of the flux that this defect carries, while it's dilute and in equilibrium with the perfect crystal. A strongly bound one soon fills its sites, and then gains less. Another defect may carry more.", "easiest_direction_less_the_perfect_crystal_eV": {"r²SCAN": -1.01, "PBEsol": -1.07, "RPBE": -0.95}, "agreement": "The methods agree on the sign. In r²SCAN, PBEsol and RPBE that flux has a lower activation energy along the boundary. They span 0.12 eV, or 11% of the largest."}, "log10_rates": {"about": "The common logarithm of (kT/h) exp(−E/kT), per second, with that migration barrier as E. The prefactor is assumed, and entropies and correlation are left out, so it may be off by a few powers of ten. It's for a defect that is already there.", "at_100_C": {"easiest direction": {"r²SCAN": -17.6, "PBEsol": -18.3, "RPBE": -16.4, "spread": 1.9}, "perfect crystal": {"r²SCAN": 0.6, "PBEsol": 0.6, "RPBE": 1.7, "spread": 1.1}}, "at_400_C": {"easiest direction": {"r²SCAN": -3.8, "PBEsol": -4.1, "RPBE": -3.1, "spread": 1.0}, "perfect crystal": {"r²SCAN": 6.3, "PBEsol": 6.3, "RPBE": 6.9, "spread": 0.6}}}}, "structures": {"of": "As in place of Si, with one Si vacancy, at the boundary, relaxed in r²SCAN", "cell_A": [[6.792, -5.9819, 0.0], [6.792, 5.9819, 0.0], [0.0, 0.0, 24.0344]], "boundary_at_z_A": 12.02, "symbols": "Mo Mo Mo Mo Mo Mo Si Si Si Si Si Si Si Si Si Si Si Si Si Si Si Si Si Si Mo Mo Mo Mo Mo Mo Mo Mo Mo Mo Mo Mo Mo Mo Mo Mo Mo Mo Mo Mo Mo Mo Mo Mo Mo Mo Mo Mo Mo Mo Mo Mo Mo Mo Mo Mo Mo Mo Mo Mo Mo Mo Si Si Si Si Si Si Si Si Si Si Si Si Si Si Si Si Si Si Si Si Si Si Si Si Si Si Si Si Si Si Si Si Si Si Si Si Si Si Si Si Si Si Si Si Si Si Si Si Si Si Si Si Si Si Si Si Si Si Si Si Si Si Si Si Si Si Si Si Si Si Si Si Si Si Si Si As", "lowest_form_A": [[0.06, 5.03, 0.49], [-0.24, 0.86, 22.92], [4.58, 5.03, 0.49], [4.29, 0.86, 22.92], [9.11, 5.03, 0.49], [8.82, 0.86, 22.92], [0.8, 2.63, 0.24], [2.66, 1.52, 0.98], [2.45, 4.25, 1.65], [2.05, 0.12, 22.04], [-0.24, 3.44, 22.35], [2.27, 4.42, 23.31], [5.33, 2.63, 0.24], [7.18, 1.52, 0.98], [6.98, 4.25, 1.65], [6.58, 0.12, 22.04], [4.29, 3.44, 22.35], [6.79, 4.42, 23.31], [9.86, 2.63, 0.24], [11.71, 1.52, 0.98], [11.51, 4.25, 1.65], [11.11, 0.12, 22.04], [8.82, 3.44, 22.35], [11.32, 4.42, 23.31], [0.24, 0.78, 2.06], [2.46, 2.51, 3.52], [0.2, 4.22, 5.0], [-2.07, 5.93, 6.48], [2.44, 1.66, 7.99], [0.16, 3.36, 9.43], [2.39, 5.12, 10.94], [2.23, 0.87, 12.51], [2.05, 5.22, 14.07], [-0.17, 3.44, 15.59], [2.08, 1.75, 17.0], [4.33, 0.05, 18.49], [-0.2, 4.33, 19.99], [2.07, 2.63, 21.43], [4.77, 0.78, 2.06], [6.99, 2.51, 3.52], [4.73, 4.22, 5.0], [2.46, 5.93, 6.48], [6.98, 1.66, 7.96], [4.7, 3.36, 9.44], [7.01, 5.12, 10.92], [6.78, 0.93, 12.47], [6.56, 5.19, 14.06], [4.35, 3.46, 15.53], [6.6, 1.75, 17.0], [8.86, 0.05, 18.49], [4.33, 4.33, 19.98], [6.6, 2.63, 21.43], [9.3, 0.78, 2.06], [11.52, 2.51, 3.52], [9.26, 4.22, 5.0], [6.98, 5.93, 6.48], [11.51, 1.65, 7.97], [9.24, 3.35, 9.4], [11.57, 5.12, 10.9], [11.28, 0.93, 12.5], [11.1, 5.17, 14.07], [8.87, 3.45, 15.53], [11.12, 1.76, 17.0], [13.39, 0.05, 18.48], [8.86, 4.33, 19.98], [11.13, 2.63, 21.43], [0.17, 3.35, 2.56], [0.21, 5.94, 3.01], [2.46, 5.08, 4.06], [0.19, 1.65, 4.5], [2.46, 0.8, 5.53], [2.46, 3.36, 5.99], [0.19, 2.52, 7.01], [0.19, 5.09, 7.47], [2.45, 4.22, 8.52], [0.19, 0.79, 8.94], [0.18, 5.92, 9.94], [2.39, 2.59, 10.52], [0.1, 1.63, 11.33], [-0.09, 1.76, 13.63], [2.09, 2.65, 14.48], [2.1, 0.03, 15.01], [-0.18, 0.89, 16.05], [2.08, 4.32, 16.48], [-0.18, 5.18, 17.51], [-0.18, 2.62, 17.97], [2.07, 3.46, 19.01], [2.07, 0.89, 19.48], [-0.2, 1.74, 20.48], [2.06, 5.2, 20.92], [4.7, 3.35, 2.56], [4.74, 5.93, 3.02], [6.99, 5.08, 4.06], [4.72, 1.65, 4.5], [6.98, 0.79, 5.51], [6.98, 3.37, 5.98], [4.71, 2.53, 7.02], [4.71, 5.09, 7.5], [6.97, 4.24, 8.49], [4.7, 0.8, 8.92], [4.7, 5.86, 10.06], [7.03, 2.55, 10.34], [4.49, 1.56, 11.31], [5.97, 3.33, 12.28], [4.08, 4.42, 12.96], [4.35, 1.68, 13.68], [6.64, 2.6, 14.56], [6.58, -0.02, 14.99], [4.34, 0.88, 16.06], [6.61, 4.32, 16.49], [4.34, 5.18, 17.5], [4.33, 2.62, 17.98], [6.6, 3.46, 19.01], [6.59, 0.89, 19.48], [4.33, 1.74, 20.48], [6.59, 5.2, 20.92], [9.22, 3.35, 2.56], [9.26, 5.94, 3.02], [11.52, 5.08, 4.06], [9.25, 1.65, 4.5], [11.51, 0.79, 5.52], [11.51, 3.36, 5.98], [9.25, 2.52, 7.01], [9.24, 5.09, 7.48], [11.5, 4.24, 8.48], [9.26, 0.78, 8.93], [9.24, 5.88, 10.03], [11.54, 2.49, 10.34], [9.07, 1.59, 11.3], [10.58, 3.34, 12.3], [8.68, 4.46, 12.97], [8.91, 1.71, 13.68], [11.24, 2.63, 14.56], [11.12, 0.03, 15.0], [8.87, 0.88, 16.06], [11.15, 4.32, 16.5], [8.86, 5.18, 17.51], [8.86, 2.61, 17.98], [11.12, 3.46, 19.01], [11.12, 0.89, 19.48], [8.86, 1.74, 20.48], [11.11, 5.2, 20.92], [0.19, 4.32, 12.21]], "top_of_the_easiest_route_A": [[0.06, 5.03, 0.49], [-0.24, 0.86, 22.92], [4.58, 5.03, 0.49], [4.29, 0.86, 22.92], [9.11, 5.03, 0.49], [8.82, 0.86, 22.92], [0.8, 2.63, 0.24], [2.66, 1.52, 0.98], [2.45, 4.25, 1.65], [2.05, 0.12, 22.04], [-0.24, 3.44, 22.35], [2.27, 4.42, 23.31], [5.33, 2.63, 0.24], [7.18, 1.52, 0.98], [6.98, 4.25, 1.65], [6.58, 0.12, 22.04], [4.29, 3.44, 22.35], [6.79, 4.42, 23.31], [9.86, 2.63, 0.24], [11.71, 1.52, 0.98], [11.51, 4.25, 1.65], [11.11, 0.12, 22.04], [8.82, 3.44, 22.35], [11.32, 4.42, 23.31], [0.26, 0.78, 2.06], [2.48, 2.51, 3.51], [0.24, 4.21, 4.99], [-2.02, 5.93, 6.48], [2.49, 1.62, 7.95], [0.23, 3.4, 9.39], [2.57, 5.19, 10.92], [2.17, 0.92, 12.62], [1.99, 5.21, 14.1], [-0.22, 3.47, 15.51], [2.03, 1.76, 17.02], [4.3, 0.05, 18.49], [-0.22, 4.34, 19.98], [2.06, 2.63, 21.43], [4.79, 0.78, 2.06], [7.01, 2.5, 3.51], [4.76, 4.21, 4.99], [2.51, 5.92, 6.48], [7.04, 1.64, 7.96], [4.81, 3.38, 9.43], [7.08, 5.09, 10.91], [6.69, 0.94, 12.52], [6.5, 5.17, 14.06], [4.3, 3.46, 15.53], [6.56, 1.77, 17.01], [8.83, 0.05, 18.49], [4.31, 4.34, 19.98], [6.59, 2.63, 21.43], [9.32, 0.78, 2.06], [11.54, 2.51, 3.51], [9.29, 4.21, 4.99], [7.02, 5.91, 6.44], [11.56, 1.66, 7.96], [9.3, 3.36, 9.43], [11.63, 5.14, 10.94], [11.17, 0.94, 12.58], [11.06, 5.18, 14.07], [8.83, 3.47, 15.53], [11.09, 1.77, 17.02], [13.36, 0.05, 18.48], [8.84, 4.34, 19.98], [11.12, 2.63, 21.43], [0.18, 3.35, 2.56], [0.23, 5.93, 3.01], [2.5, 5.08, 4.06], [0.23, 1.65, 4.48], [2.5, 0.81, 5.54], [2.5, 3.36, 6.0], [0.26, 2.54, 6.99], [0.26, 5.1, 7.47], [2.54, 4.16, 8.58], [0.14, 0.69, 8.74], [0.24, 5.9, 10.02], [0.8, 1.46, 10.73], [-1.82, 2.46, 10.41], [-0.33, 4.41, 13.06], [-0.21, 1.7, 13.52], [2.04, 2.61, 14.59], [2.03, 0.03, 15.04], [-0.22, 0.92, 16.02], [2.04, 4.33, 16.51], [-0.23, 5.19, 17.52], [-0.22, 2.61, 17.99], [2.04, 3.46, 19.02], [2.04, 0.9, 19.49], [-0.22, 1.75, 20.49], [2.04, 5.2, 20.93], [4.71, 3.35, 2.56], [4.76, 5.93, 3.01], [7.02, 5.07, 4.04], [4.75, 1.65, 4.5], [7.02, 0.78, 5.51], [7.02, 3.35, 5.97], [4.75, 2.51, 7.02], [4.74, 5.08, 7.49], [7.03, 4.19, 8.46], [4.76, 0.83, 8.94], [4.79, 5.9, 10.08], [7.07, 2.52, 10.32], [4.25, 1.63, 11.21], [5.85, 3.31, 12.12], [4.14, 4.48, 13.08], [4.34, 1.7, 13.64], [6.58, 2.64, 14.55], [6.55, 0.05, 15.03], [4.29, 0.9, 16.06], [6.56, 4.33, 16.5], [4.3, 5.19, 17.52], [4.3, 2.62, 17.99], [6.57, 3.46, 19.02], [6.57, 0.9, 19.49], [4.31, 1.74, 20.49], [6.57, 5.2, 20.92], [9.24, 3.35, 2.56], [9.29, 5.94, 3.02], [11.55, 5.08, 4.06], [9.28, 1.65, 4.5], [11.55, 0.79, 5.5], [11.56, 3.37, 5.98], [9.3, 2.52, 7.01], [9.31, 5.08, 7.47], [11.58, 4.24, 8.51], [9.33, 0.76, 8.91], [9.37, 5.83, 10.0], [9.04, 1.56, 11.28], [10.51, 3.34, 12.19], [8.65, 4.43, 13.02], [8.84, 1.72, 13.66], [11.13, 2.62, 14.56], [11.09, 0.06, 15.05], [8.83, 0.9, 16.07], [11.1, 4.32, 16.5], [8.83, 5.19, 17.52], [8.83, 2.62, 17.99], [11.1, 3.47, 19.02], [11.1, 0.9, 19.49], [8.84, 1.74, 20.49], [11.1, 5.2, 20.93], [1.45, 3.32, 11.95]]}, "run_times": ["search for forms and paths on the learned potential PET-MAD (143 atoms): 3,182 s on 16 vCPUs (AMD EPYC).", "r²SCAN relaxations of forms, paths and saddles in the DFT code, 21 runs (143 atoms): 16 to 185 s each on one H100.", "force constants on the learned potential PET-MAD, from which DFT's optimiser starts, 18 runs (143 atoms): 36 to 261 s each on 8 vCPUs (AMD EPYC, Intel Xeon).", "search for forms and paths on the learned potential PET-MAD, 20 runs (80 to 143 atoms): 2 to 1,215 s each on 8 vCPUs (AMD EPYC, Intel Xeon).", "r²SCAN single point, with a search for lower electronic states, in the DFT code, 16 runs (143 to 432 atoms): 27 to 69 s each on one H100.", "PBEsol stresses of the perfect crystal, for its lattice, in the DFT code (3 atoms): 20 s on 16 vCPUs (AMD EPYC).", "PBEsol single point, with a search for lower electronic states, in the DFT code, 6 runs (143 to 432 atoms): 19 to 35 s each on one H100.", "RPBE stresses of the perfect crystal, for its lattice, in the DFT code (3 atoms): 19 s on 16 vCPUs (AMD EPYC).", "RPBE single point, with a search for lower electronic states, in the DFT code, 6 runs (143 to 432 atoms): 17 to 32 s each on one H100.", "r²SCAN single point, with a search for lower electronic states, in the DFT code (144 atoms): 28 s on one H200.", "PBEsol single point, with a search for lower electronic states, in the DFT code (144 atoms): 20 s on one H200.", "RPBE single point, with a search for lower electronic states, in the DFT code (144 atoms): 15 s on one H200.", "r²SCAN relaxations of forms, paths and saddles in the DFT code, 3 runs (80 atoms): 253 to 611 s each on 8 vCPUs (AMD EPYC 9755).", "r²SCAN single point, with a search for lower electronic states, in the DFT code, 7 runs (80 to 81 atoms): 231 to 404 s each on 8 vCPUs (AMD EPYC, AMD EPYC 9755, Intel Xeon, Intel Xeon 6975P-C).", "PBEsol single point, with a search for lower electronic states, in the DFT code, 4 runs (80 to 81 atoms): 78 to 127 s each on 8 vCPUs (AMD EPYC, Intel Xeon).", "RPBE single point, with a search for lower electronic states, in the DFT code, 4 runs (80 to 81 atoms): 91 to 116 s each on 8 vCPUs (AMD EPYC, AMD EPYC 9755).", "r²SCAN relaxation (80 atoms): 180 s on 8 vCPUs (Intel Xeon).", "rev-vdW-DF2 stresses of the perfect crystal, for its lattice, in the DFT code (3 atoms): 36 s on 16 vCPUs (Intel Xeon).", "rev-vdW-DF2 single point, with a search for lower electronic states, in the DFT code, 2 runs (80 to 81 atoms): 107 to 112 s each on 8 vCPUs (AMD EPYC).", "r²SCAN relaxation (431 atoms): 18 s on one H100.", "rev-vdW-DF2 single point, with a search for lower electronic states, in the DFT code, 2 runs (431 to 432 atoms): 26 to 34 s each on one H100."]}